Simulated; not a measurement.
{"series": "Adsorption of the compounds MH4 on chlorinated rutile TiO₂(110), with 2.6 terminal Cl and 2.6 bridging Cl per nm²", "what_changes": "the central atom M", "about": "These values are gathered from the members' own records, and the series may have further members that aren't given here. A pair of members is compared in the methods that have both. The methods disagree on it if two put it in opposite orders, each by more than any stated margin, and it's otherwise too close to tell if one is within that margin. Signs are counted likewise. A percentage is null where the mean size is within the margin. Agreement between methods doesn't show that they're right.", "quantities": [{"quantity": "adsorption energy, in eV", "methods_and_checks": ["Plane-wave PAW DFT, with one adsorbate in a periodic slab's cell. A learned potential proposed the poses, r²SCAN+rVV10 relaxed the best, and the other functionals took its lowest structure, which they relaxed again on metals and left as it was elsewhere, so another form may be lower in them. Each value is for the lowest structure found in which the adsorbate stays whole, counted from the clean slab and the free adsorbate, and is negative for binding. A member that reacted in every start, or in effect in its lowest structure, is missing. Reactions weren't searched for and no barrier was calculated, so a member with no remark on a lower product may be only metastable too. Members can also differ in their cell, as each one's coverage shows, and unlike surfaces in their slab's thickness and in how fully they're ended."], "members": [{"member": "CH4", "note": "0.9 per nm²; H partly bonded to the surface's Ti at 2.51 Å; its class is unchecked against measurements", "r²SCAN+rVV10": -0.32, "rev-vdW-DF2": -0.24, "RPBE-D3": -0.3, "HSE06-D3": -0.34, "ωB97M-V": -0.35}, {"member": "SiH4", "note": "0.9 per nm²; H bonded to the surface's Ti at 2.19 Å; the search also met a lower product of a reaction, at -1.62 eV in r²SCAN+rVV10; its class is unchecked against measurements", "r²SCAN+rVV10": -0.56, "rev-vdW-DF2": -0.48, "RPBE-D3": -0.52, "HSE06-D3": -0.68, "ωB97M-V": -0.63}, {"member": "GeH4", "note": "0.9 per nm²; H bonded to the surface's Ti at 2.20 Å; the search also met a lower product of a reaction, at -0.63 eV in r²SCAN+rVV10; its class is unchecked against measurements", "r²SCAN+rVV10": -0.57, "rev-vdW-DF2": -0.48, "RPBE-D3": -0.55, "HSE06-D3": -0.7, "ωB97M-V": -0.64}], "agreement": {"margin": 0.05, "all methods": {"on_each_member's_sign": {"agree": 3, "disagree": 0}, "on_each_pair's_order": {"agree": 2, "disagree": 0, "too_close_to_tell": 1}}, "rev-vdW-DF2 against r²SCAN+rVV10": {"on_each_member's_sign": {"agree": 3, "disagree": 0}, "on_each_pair's_order": {"agree": 2, "disagree": 0, "too_close_to_tell": 1}, "mean_difference": 0.0833, "mean_absolute_difference_as_percent_of_the_mean_size": 17.2, "mean_absolute_difference_in_changes_between_members_as_percent_of_their_mean_size": 4.0}, "RPBE-D3 against r²SCAN+rVV10": {"on_each_member's_sign": {"agree": 3, "disagree": 0}, "on_each_pair's_order": {"agree": 2, "disagree": 0, "too_close_to_tell": 1}, "mean_difference": 0.0267, "mean_absolute_difference_as_percent_of_the_mean_size": 5.5, "mean_absolute_difference_in_changes_between_members_as_percent_of_their_mean_size": 8.0}, "HSE06-D3 against r²SCAN+rVV10": {"on_each_member's_sign": {"agree": 3, "disagree": 0}, "on_each_pair's_order": {"agree": 2, "disagree": 0, "too_close_to_tell": 1}, "mean_difference": -0.09, "mean_absolute_difference_as_percent_of_the_mean_size": 18.6, "mean_absolute_difference_in_changes_between_members_as_percent_of_their_mean_size": 44.0}, "ωB97M-V against r²SCAN+rVV10": {"on_each_member's_sign": {"agree": 3, "disagree": 0}, "on_each_pair's_order": {"agree": 2, "disagree": 0, "too_close_to_tell": 1}, "mean_difference": -0.0567, "mean_absolute_difference_as_percent_of_the_mean_size": 11.7, "mean_absolute_difference_in_changes_between_members_as_percent_of_their_mean_size": 16.0}}}]}